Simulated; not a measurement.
{"formula": "Fr3PdH5", "space_group": "P4/mbm", "property": "effective masses", "method": {"name": "r²SCAN without spin–orbit coupling or phonons, as the bare bands' conductivity masses, averaged over each edge's carriers at 300 K", "program": "The DFT code and BoltzTraP2 26.3.1", "known_error": "In our tests against HSE06 with spin–orbit coupling, r²SCAN's mean masses were 8% off for the electrons of 12 semiconductors and 13% off for the holes of nine, which were mostly too light."}, "notes": ["A carrier's mass is the harmonic mean over directions.", "The distance to the next band is the least at one k-point, among the states within 0.1 eV of the edge.", "Spin–orbit coupling on its heavy atoms can change the masses markedly.", "The remaining notes are on the crystal's structure and ground state.", "Nearly all the compounds of Fr from which the hull is built are copies of like elements' compounds, so a missing competing phase is likelier than usual.", "The gap in r²SCAN is typically 20 to 30% too narrow, by our tests."], "structure": {"cell": {"a": 8.328, "c": 6.413}, "sites": [["Fr", "2a", 0, 0, 0], ["Fr", "4h", 0.1839, 0.6839, 0.5], ["Pd", "2d", 0, 0.5, 0], ["H", "2b", 0, 0, 0.5], ["H", "8k", 0.3997, 0.8997, 0.1797]], "relaxed_in": "r²SCAN", "starting_structure": "a guess, made by putting other elements into another crystal's structure, with its cell estimated from like compounds, by learned potentials and a fit to DFT's volumes"}, "values": {"electron_mass_mₑ": 0.83, "electron_masses_by_direction_mₑ": {"in the ab plane": 0.92, "along c": 0.68}, "electron_density_of_states_mass_mₑ": 1.5, "effective_density_of_conduction_states_at_300_K_per_cm3": 4.6e+19, "conduction_bottom_at": "M", "distance_to_the_next_conduction_band_eV": 0.0, "hole_mass_mₑ": 0.68, "hole_masses_by_direction_mₑ": {"in the ab plane": 0.65, "along c": 0.72}, "hole_density_of_states_mass_mₑ": 0.65, "effective_density_of_valence_states_at_300_K_per_cm3": 1.3e+19, "valence_top_at": "Z", "distance_to_the_next_valence_band_eV": 0.87}, "ground_state": {"method": "r²SCAN", "program": "dft", "energy_above_hull_meV_per_atom": 0, "magnetic_order": "none"}, "notes_on_the_results": {"notes": ["Two bands meet at the conduction bottom, to within 5 meV."]}, "run_times": {"this_property": ["r²SCAN single point with band energies (18 atoms, 24 k-points, bands at 24 k-points): 20 s on 4 vCPUs (AMD EPYC).", "r²SCAN single point with band energies, 5 runs (18 atoms, 24 k-points): from 19 s (bands at 36 k-points) to 62 s (bands at 320 k-points) on 16 vCPUs, summing to 3.3 min.", "BoltzTraP2, band interpolation and Boltzmann transport (18 atoms, 3 bands, 317 irreducible k-points): 8 s on 4 vCPUs (AMD EPYC).", "Together these used 55 vCPU-minutes."]}}